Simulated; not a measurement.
{"series": "Defects on a site of O in crystalline InGaZnO4 with Ga and Zn ordered, at the charge +2", "what_changes": "the guest", "about": "These values are gathered from the members' own records, and the series may have further members that aren't given here. A pair of members is compared in the methods that have both. The methods disagree on it if two put it in opposite orders, each by more than any stated margin, and it's otherwise too close to tell if one is within that margin. Signs are counted likewise. A percentage is null where the mean size is within the margin. Agreement between methods doesn't show that they're right.", "quantities": [{"quantity": "the relaxation volume with the Fermi level tied to the conduction band's edge, in Å³", "methods_and_checks": ["Plane-wave PAW DFT, from supercells' stresses, with each method on its own lattice. Against measurements, and as a share of their mean size, HSE06 missed the volumes of 12 dopants in Si, Ge, GaAs and diamond by 20% on average, the pressure shifts of 16 levels in Si, Ge, GaAs and InP by 19%, and the traceless dipoles of 6 defects in Si and diamond by 26%, with every clear sign right. Most of those levels' shifts are largely the band's own. No other host was checked, and so no oxide or nitride."], "members": [{"member": "Se on a site of O", "HSE06": 31.7, "DD-r²SCAN": 29.0, "r²SCAN": 28.2}, {"member": "a vacancy of O", "HSE06": 16.4, "DD-r²SCAN": 14.7, "r²SCAN": 14.1}], "agreement": {"margin": 0.7, "all methods": {"on_each_member's_sign": {"agree": 2, "disagree": 0}, "on_each_pair's_order": {"agree": 1, "disagree": 0}}, "DD-r²SCAN against HSE06": {"on_each_member's_sign": {"agree": 2, "disagree": 0}, "on_each_pair's_order": {"agree": 1, "disagree": 0}, "mean_difference": -2.2, "mean_absolute_difference_as_percent_of_the_mean_size": 9.1, "mean_absolute_difference_in_changes_between_members_as_percent_of_their_mean_size": 6.5}, "r²SCAN against HSE06": {"on_each_member's_sign": {"agree": 2, "disagree": 0}, "on_each_pair's_order": {"agree": 1, "disagree": 0}, "mean_difference": -2.9, "mean_absolute_difference_as_percent_of_the_mean_size": 12.1, "mean_absolute_difference_in_changes_between_members_as_percent_of_their_mean_size": 7.8}}}]}